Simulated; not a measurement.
{"reaction": "Ti(CH3)3F + Al(CH3)3 → Ti(CH3)4 + Al(CH3)2F", "what": "Exchange of ligands in the gas: F on Ti changes places with CH3 on the Al of Al(CH3)3.", "about": "One reaction of two uncharged molecules in the gas. The first is a precursor for atomic layer or chemical vapour deposition, a fragment of one or the product of its earlier exchanges, and the other a co-reactant, etchant, by-product or radical that it may meet. Such reactions run where doses overlap, and are only analogues of those on a surface. The reaction was listed by rule, so the same pair may react faster in another way, and its molecules may never have been made. Each is taken as a monomer, though some, such as BH3 and many of Al's, dimerise. Formulas show which atoms are joined, and no multiple bonds.", "method": {"program": "PySCF 2.15.1, in Gaussian basis sets with density fitting. Elements beyond Kr have scalar-relativistic core potentials, and lighter ones no relativity.", "search": "The learned potential OrbMol-v2 searched each molecule's shapes, conformers and spins. It sought the path from random guesses with the bonds half made, and by drawing the free molecules together, and followed each saddle down on both sides. Isomers of one complex are taken to interconvert freely.", "structures": "The lowest few forms of each molecule and the lowest path's saddles were relaxed in ωB97X-D3(BJ), in def2-TZVP with def2-SVP on C and H. So were that path's intermediates, and the reactants' complex and the deepest one where the potential binds them by over 34 kJ/mol, in one whole spin. That functional also gave the harmonic vibrations (by finite differences), the dipoles, the Mayer bond orders and the Hirshfeld charges, whose free atoms are spherical, spin-restricted Hartree–Fock ones.", "energies": "Single points on those structures in def2-TZVPD, with no counterpoise correction. ωB97M-V is the main method, and each molecule has the spin that is lowest in it. Open shells are unrestricted, and so is a singlet saddle, pair's complex or molecule with a partly filled d shell, where ωB97X-D3(BJ) finds that lower. Those states were tested for stability only in that functional, from which the others start. The d⁰ molecules of Cr, Ru and Os were tested too, unless a doubt says otherwise, but are taken as open shells only where all four functionals prefer that by 8 kJ/mol or more, since exact exchange favours it. Other singlet molecules are restricted and untested. r²SCAN has no exact exchange, and usually puts barriers too low. Spin–orbit coupling is left out, but for the levels of free O, OH and halogen atoms, which are from separate first-order PBE0 runs in our DFT code.", "CCSD(T)": "On restricted Hartree–Fock orbitals with a frozen core, in def2-TZVPP, plus MP2's change on going to def2-QZVPP. It isn't extrapolated to a complete basis. Transition metals' outer s and p shells, and the d shells of Ga to Br and In to I, are correlated in these valence bases with no counterpoise correction, which overbinds their saddles and complexes (by up to 26 kJ/mol, or 39%, in a few tests in MP2).", "thermal_terms": "Ideal gases at 1 bar, of rigid rotors with unscaled harmonic vibrations, each in one conformer. The entropy of modes under about 100 cm⁻¹ is damped by Grimme's formula. All the methods share these terms.", "rates": "Transition-state theory from the free reactants over each saddle, with Eckart's tunnelling. That is in series with their meeting, as hard spheres 5 Å across, and with the products' parting, by detailed balance with such a meeting (or for a single product, with its falling apart at kT/h). They're forward rates, in the limit of high pressure, with any complex in a steady state. An error of 10 kJ/mol changes one eightfold at 300 °C. The shared entropies' error can be tenfold too, and isn't in the spread."}, "known_errors": ["Against measurements on small molecules, ωB97M-V missed three of our five marks. Its reaction enthalpies are off by 7 kJ/mol on average (8%) in 27 cases with no transition metal, which passed, and by 20 (24%) in 14 with one, which missed. Its 16 rates of abstraction are off threefold on average, which passed. Its 12 other rates are off twentyfold, and their changes between like cases by 106%, which missed. The worst are its only two of transition metals: Ti(NMe2)4 with NH3 is ten million times too slow, for no known reason, and Fe(CO)4 with H2, which changes spin, 20,000 times too fast. Its 20 activation energies are off by 7 kJ/mol (42%), which missed. In that order CCSD(T), which lacks that Ti case, is off by 6%, 16%, elevenfold, eightfold and 21%. Four more cases have no calculated rate. Nearly all the rates are of silanes and germanes, and none is of Mo, W, Ru, Rh or Ir, nor of an exchange between centres, a silylation, an addition to an oxo or a transfer of O.", "In 47 random cases with a rate, most of them small, a separate search from other random starts gave one over ten times higher in 1 (2%), by 300,000 times, and over ten times lower in 2.", "DFT refines only the potential's lowest saddle for a stage, unless that fails. "], "molecules": {"Ti(CH3)3F": {"spin": "singlet", "reacting_bonds": ["Ti–F 1.77 Å, order 0.94"], "dipole_D": 1.58, "symmetry_number": 3}, "Al(CH3)3": {"spin": "singlet", "reacting_bonds": ["Al–C 1.96 Å, order 1.05"], "dipole_D": 0.01, "symmetry_number": 6}, "Ti(CH3)4": {"spin": "singlet", "reacting_bonds": ["Ti–C 2.06 Å, order 1.09"], "dipole_D": 0.0, "symmetry_number": 12}, "Al(CH3)2F": {"spin": "singlet", "reacting_bonds": ["Al–F 1.67 Å, order 1.06"], "charges_e": ["Al +0.65"], "dipole_D": 1.97, "symmetry_number": 2}}, "reaction_enthalpy_at_298_K_kJ_mol": {"ωB97M-V": 31.3, "PW6B95-D3(BJ)": 30.4, "PBE0-D3(BJ)": 33.7, "r²SCAN-D4": 33.1, "CCSD(T)": 26.7, "range": "7.0 kJ/mol, 23% of their mean size", "signs": "agree"}, "of_which_zero_point_kJ_mol": -3.4, "reaction_entropy_at_298_K_J_mol_K": 1.0, "ωB97M-V_reaction_free_energy_at_1_bar_kJ_mol": {"100 °C": 30.9, "200 °C": 30.6, "300 °C": 30.3, "400 °C": 30.0}, "paths": [{"whole_spin": "singlet", "tries": 64, "path": "The lowest found. A lower one may exist.", "stages": [{"no_barrier": "On the potential the free products can fall together into the reactants' complex with no barrier. ωB97X-D3(BJ) single points at 27 places on that approach, from +4 to -118 kJ/mol over those molecules in their lowest spins, show none over 4 kJ/mol, though one between two of them wouldn't show, and that functional and basis tend to bind more than ωB97M-V does."}], "lowest_complexes_found": [{"what": "a partly reacted form", "enthalpy_over_the_free_reactants_at_298_K_kJ_mol": {"ωB97M-V": -59.1, "PW6B95-D3(BJ)": -62.0, "PBE0-D3(BJ)": -56.2, "r²SCAN-D4": -58.0, "range": "5.8 kJ/mol, 10% of their mean size", "signs": "agree"}, "entropy_at_298_K_J_mol_K": -190.1, "parting": ["Ti–F 1.96 Å, order 0.43", "Al–C 2.05 Å, order 0.72"], "forming": ["Ti–C 2.48 Å, order 0.40", "Al–F 1.84 Å, order 0.52"], "charge_on_the_first_reactants_atoms_e": 0.05}]}], "rates": {"no_saddle": "The methods enter only by the reaction's free energy, so their agreement says nothing of the rate's error.", "°C": [100, 200, 300, 400], "log10_rate_constant_cm3_per_molecule_and_s": {"ωB97M-V": [-13.8, -12.8, -12.2, -11.7], "PW6B95-D3(BJ)": [-13.7, -12.7, -12.1, -11.6], "PBE0-D3(BJ)": [-14.1, -13.1, -12.4, -11.9], "r²SCAN-D4": [-14.1, -13.0, -12.3, -11.8], "CCSD(T)": [-13.2, -12.3, -11.7, -11.3], "range": [0.9, 0.8, 0.7, 0.6]}, "ωB97M-V_log10_chance_per_collision": [-4.3, -3.4, -2.8, -2.3], "ωB97M-V_limited_at_300_°C_by": "the products' parting, so this is only a ceiling, and the need to line up can make the real rate far lower"}, "run_times": ["search over shapes, conformers and spins, with the learned potential OrbMol-v2, 4 runs (10 to 17 atoms): 19 to 32 s each on 4 vCPUs (AMD EPYC, Intel Xeon).", "ωB97X-D3(BJ) relaxations and vibrations, and single points in four functionals, in PySCF, 2 runs (14 to 17 atoms): 239 to 486 s each on 8 vCPUs (AMD EPYC).", "ωB97X-D3(BJ) relaxations and vibrations, and single points in four functionals, in PySCF, 2 runs (10 to 13 atoms): 127 to 320 s each on 4 vCPUs (AMD EPYC).", "search for a reaction's path, with the learned potential OrbMol-v2 (27 atoms): 507 s on 16 vCPUs (Intel Xeon).", "ωB97X-D3(BJ) single points along a path, in PySCF (27 atoms): 872 s on 8 vCPUs (AMD EPYC).", "ωB97X-D3(BJ) relaxation of a complex, its vibrations, and single points in four functionals, in PySCF (27 atoms): 3,819 s on 8 vCPUs (AMD EPYC).", "CCSD(T) in a triple-zeta basis, and MP2 in that and a quadruple-zeta one, in PySCF, 2 runs (14 to 17 atoms): 1,264 to 2,875 s each on 16 vCPUs (AMD EPYC).", "CCSD(T) in a triple-zeta basis, and MP2 in that and a quadruple-zeta one, in PySCF, 2 runs (10 to 13 atoms): 176 to 398 s each on 8 vCPUs (AMD EPYC)."]}